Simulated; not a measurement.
{"formula": "SrPd3Sn", "space_group": "Imma", "property": "Bader charges", "method": {"name": "r²SCAN, with Bader's analysis of the density", "program": "our DFT code", "known_error": "In our tests on over 100 crystals, our DFT code's and VASP's mean charges of an element differed by 0.01 e in the median, and by about 0.3 e at most, in perchlorates, where our DFT code's match a calculation with all the electrons."}, "notes": ["Sites are numbered by element in the order of the structure's list, and are given only where an element's atoms differ by 0.05 e or more.", "A Bader charge is not an oxidation state: in a salt it's usually smaller, and in an alloy it also counts how the atoms share the space.", "Our own script averages the atoms' charges, and gives any maximum of the density on a bond between two like atoms of a non-metal or metalloid to those atoms.", "Electrons between the atoms, as in an electride, count as an atom's unless the density has a maximum there.", "The values leave out spin–orbit coupling."], "structure": {"cell": {"a": 5.605, "b": 9.154, "c": 8.874}, "sites": [["Sr", "4e", 0, 0.25, 0.4613], ["Pd", "4e", 0, 0.25, 0.8474], ["Pd", "8g", 0.25, 0.5125, 0.25], ["Sn", "4a", 0, 0, 0]], "relaxed_in": "r²SCAN", "starting_structure": "a guess, made by putting other elements into a known structure and scaling its cell"}, "values": {"mean_charges_e": {"Sr": 1.46, "Pd": -0.6, "Sn": 0.34}, "charges_of_unlike_sites_e": {"Pd1": -0.51, "Pd2": -0.64}, "mean_basin_volumes_Å3": {"Sr": 20.2, "Pd": 23.6, "Sn": 22.9}}, "ground_state": {"method": "r²SCAN", "program": "our DFT code", "energy_above_hull_meV_per_atom": 72, "magnetic_order": "none"}, "run_times": {"this_property": ["Our DFT code, r²SCAN single point with Bader charges (10 atoms, 384 k-points): 35 s on 4 vCPUs (AMD EPYC)."]}}